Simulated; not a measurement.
{"material": "I4₁/amd SrCu₂O₂(100) on Pbca HfO₂(010)", "family": "junctions of semiconductors and insulators", "design": {"substrate": "HfO2 Pbca", "film": "SrCu2O2", "fit": 1}, "method": "One abrupt interface between two stoichiometric slabs in vacuum, at 0 K, with the film strained to the substrate. Indices are on the axes of each space group's standard setting. Each crystal was relaxed beforehand in r²SCAN+rVV10 in VASP. The learned potential PET-MAD ranked its faces and endings, and with D3 chose the arrangement, and but for magnetic metals and some other magnets set the film's thinning and inner displacements and each slab's far face, which DFT holds as they are. r²SCAN+rVV10 in our DFT code (PAW, 480 eV, dipole correction) relaxed up to 6 Å on each side of the interface, and the same atoms of each slab alone, for up to three pairs of endings. The values are those of the pair with the highest work of separation less the cost of its two cuts, which is the potential's. That pair's bare substrate is then looked up in a table, made once beforehand, of the slabs that this library's calculations relaxed for the same cut of that face. The lowest in the same cell and on the same k-mesh is taken, unless one on another mesh, or in a smaller cell that tiles this one, is clearly lower. Any with more paired anions is passed over. The table's slab is run as it stands, in this cell and on this k-mesh, and here it's 0.12 J/m² lower than the search's own. So the work of separation, the substrate's bare levels and the dipole are that slab's. The bare film is the search's own, and may not be its lowest. The field that carries the joined cell's band edges to the interface is still fitted with the search's own slab. Band edges are those of the unstrained bulk crystals in HSE06, plus any spin–orbit shift, lined up by the atoms' potentials in each slab's middle, and followed to the interface along any field there. The spin–orbit shifts of HfO₂ and SrCu₂O₂ are from r²SCAN in VASP.", "check_against_measurements": {"summary": "The valence offsets were compared with published measurements on 103 pairs, whatever face was measured, and the conduction offsets on 40, many of them derived from measured gaps. They were 0.91 and 0.93 eV off (root mean square). Half of the valence offsets were within 0.38 eV, but 19 missed by over 1 eV, and the worst by 3.9 eV. Sorted afterwards, those with a face that is said to be made neutral by a partly filled plane, or with a warning of a field, did no better than predicting no change, and those with a gap of over 6 eV were about 1.2 eV off. The work and the dipole are unchecked. About a fifth of the library was added after this comparison: most of its magnets, ordered alloys and semimetals, every crystal of over 24 atoms, and those with Pr, Nd or a noble gas.", "properties": {"valence offset": {"bar": "missed, with a mean error in a change of 0.92 eV, against a bar of 0.35 and 1.76 for predicting no change", "least_change_taken_as_resolved": "0.95 eV"}, "conduction offset": {"bar": "missed, with a mean error in a change of 0.70 eV, against a bar of 0.35 and 1.42 for predicting no change", "least_change_taken_as_resolved": "0.95 eV"}}}, "known_limit": "Our DFT code often warns that a k-mesh, which is shifted off Γ, lacks the crystal's symmetry. For 107 bulk crystals with that warning, the HSE06 gaps were within 0.1 eV of VASP's. Its effect on the slabs is untested.", "warnings": ["Nothing tests how far the two crystals would react in time, or whether this interface could be grown. Other faces, endings or oxygen contents can give very different values."], "caution": "Some of these results are doubtful; see the notes after them.", "substrate": {"formula": "HfO2", "space_group": "Pbca", "lattice_lengths_A": [5.037, 9.968, 5.214], "face": "(010)", "cells_in_the_ending": 1, "outer_planes_before_relaxing": "O₂, Hf₂ at 0.9 Å, O₂ at 1.8 Å, O₂ at 2.3 Å", "on_the_relaxed_bare_face": "each element's outermost atom lies at a depth of 0.0 Å for O and 1.1 Å for Hf", "hse06_gap_eV": 5.99, "r2scan_rvv10_gap_without_spin_orbit_coupling_eV": 4.88, "spin_orbit_coupling_included": true, "bare_ionisation_energy_eV": 9.22, "bare_electron_affinity_eV": 3.23}, "film": {"formula": "SrCu2O2", "space_group": "I4_1/amd", "lattice_lengths_A": [5.418, 5.418, 9.833], "face": "(100)", "cells_in_the_ending": 1, "outer_planes_before_relaxing": "Cu, Sr₂Cu₂O₄ at 1.4 Å, Cu₂ at 2.7 Å (the cut goes through a plane of Cu₂, and leaves it partly filled, with Cu)", "on_the_relaxed_bare_face": "each element's outermost atom lies at a depth of 0.0 Å for Cu, 0.3 Å for O and 0.4 Å for Sr", "note": "The lattice lengths are the unstrained crystal's, and the bare levels the strained film's.", "hse06_gap_eV": 3.09, "r2scan_rvv10_gap_without_spin_orbit_coupling_eV": 2.03, "spin_orbit_coupling_included": true, "bare_ionisation_energy_eV": 4.65, "bare_electron_affinity_eV": 1.55}, "fit": "1 cell of SrCu₂O₂(100) on 2 of HfO₂(010), with [010] along [001], in 52.5 Å² and 166 atoms; the film is strained by +2.5% and −3.8% in the plane and +0.0% along its normal", "values": {"valence_offset_eV": 1.55, "conduction_offset_eV": -1.35, "work_of_separation_J_per_m2": 1.53, "shortest_distance_across_A": 1.85, "interface_dipole_eV": -3.02, "alignment": "straddling (type I), with the lower conduction edge in SrCu₂O₂ and the higher valence edge in SrCu₂O₂"}, "standard_errors": {}, "definitions": {"valence_offset_eV": "The film's valence edge less the substrate's.", "conduction_offset_eV": "The film's conduction edge less the substrate's.", "work_of_separation_J_per_m2": "The energy to part the interface into two relaxed slabs, with the film still strained.", "shortest_distance_across_A": "The shortest distance between an atom of the substrate and one of the film.", "interface_dipole_eV": "How far joining raises the film's levels against the substrate's, from where a common vacuum level puts them."}, "search": ["the learned potential PET-MAD, with D3's dispersion, relaxed 32 placings, and has a work of separation of 1.62 J/m² for this one, against its own bare slabs", "HfO₂ ends, before relaxing and in one cell of its face, in O₂, Hf₂ at 0.9 Å, O₂ at 1.8 Å, O₂ at 2.3 Å", "SrCu₂O₂ ends, before relaxing and in one cell of its face, in Cu, Sr₂Cu₂O₄ at 1.4 Å, Cu₂ at 2.7 Å (the cut goes through a plane of Cu₂, and leaves it partly filled, with Cu)"], "other_endings": [], "bonding": "shortest distance across 1.85 Å (Cu–O, the film's atom first); contacts within 1.17 times their covalent radii and 0.7 Å of both atoms' shortest: Cu–O 1.9 per nm² at 1.85 Å, O–Hf 3.8 per nm² at 2.12–2.14 Å, Sr–O 3.8 per nm² at 2.29–2.33 Å, Cu–Hf 1.9 per nm² at 3.49 Å", "structure": {"cell_A": [[0.0, 5.214, 0.0], [-10.074, 0.0, 0.0], [0.0, 0.0, 51.2]], "symbols": "O O Hf Hf O O O O Hf Hf O O O O Hf Hf O O O O Hf Hf O O O O Hf Hf O O O O Hf Hf O O O O Hf Hf O O O O Hf Hf O O O O Hf Hf O O O O Hf Hf O O O O Hf Hf O O O O Hf Hf O O O O Hf Hf O O O O Hf Hf O O O O Hf Hf O O O O Hf Hf O O Cu Sr Sr Cu Cu O O O O Cu Cu Sr Sr Cu Cu O O O O Cu Cu Sr Sr Cu Cu O O O O Cu Cu Sr Sr Cu Cu O O O O Cu Cu Sr Sr Cu Cu O O O O Cu Cu Sr Sr Cu Cu O O O O Cu Cu Sr Sr Cu Cu O O O O Cu", "substrate_atoms": 96, "positions_from_the_learned_potential_A": [[-0.46, 4.41, 6.66], [-2.98, 3.42, 6.66], [-1.35, 2.94, 7.67], [-3.86, 4.88, 7.66], [-2.55, 1.2, 8.47], [-5.07, 1.41, 8.47], [-2.48, 3.92, 9.09], [-10.04, 3.9, 9.09], [-3.77, 2.38, 9.92], [-1.25, 0.23, 9.92], [-4.4, 0.66, 10.86], [-1.88, 1.95, 10.87], [-1.86, 4.57, 11.68], [-4.38, 3.25, 11.68], [-1.23, 2.79, 12.62], [-3.75, 5.03, 12.62], [-0.01, 1.24, 13.53], [-2.53, 1.36, 13.53], [-5.02, 3.97, 14.0], [-2.51, 3.85, 14.0], [-3.81, 2.42, 14.92], [-1.29, 0.18, 14.92], [-3.18, 0.64, 15.85], [-0.66, 1.96, 15.85], [-0.66, 4.57, 16.67], [-3.18, 3.25, 16.67], [-1.29, 2.79, 17.6], [-3.81, 5.03, 17.6], [-2.51, 1.24, 18.52], [-5.02, 1.36, 18.52], [-2.53, 3.97, 18.99], [-0.01, 3.85, 18.99], [-3.75, 2.42, 19.9], [-1.23, 0.18, 19.9], [-4.39, 0.66, 20.87], [-1.89, 1.94, 20.88], [-1.87, 4.56, 21.68], [-4.36, 3.29, 21.67], [-1.28, 2.8, 22.64], [-3.71, 5.06, 22.63], [-10.05, 1.26, 23.41], [-2.48, 1.33, 23.58], [-5.06, 4.03, 24.02], [-2.54, 3.82, 24.08], [-3.82, 2.39, 24.98], [-1.41, 0.2, 25.18], [-3.25, 0.64, 25.81], [-0.57, 1.98, 25.73], [-5.5, 4.41, 6.66], [-8.02, 3.42, 6.66], [-6.38, 2.94, 7.67], [-8.9, 4.88, 7.66], [-7.59, 1.2, 8.47], [-0.03, 1.41, 8.47], [-7.52, 3.92, 9.09], [-5.0, 3.9, 9.09], [-8.8, 2.38, 9.92], [-6.28, 0.23, 9.92], [-9.44, 0.66, 10.86], [-6.92, 1.95, 10.87], [-6.9, 4.57, 11.68], [-9.42, 3.25, 11.68], [-6.27, 2.79, 12.62], [-8.79, 5.03, 12.62], [-5.05, 1.24, 13.53], [-7.57, 1.36, 13.53], [-10.06, 3.97, 14.0], [-7.54, 3.85, 14.0], [-8.84, 2.42, 14.92], [-6.33, 0.18, 14.92], [-8.22, 0.64, 15.85], [-5.7, 1.96, 15.85], [-5.7, 4.57, 16.67], [-8.22, 3.25, 16.67], [-6.33, 2.79, 17.6], [-8.84, 5.03, 17.6], [-7.54, 1.24, 18.52], [-10.06, 1.36, 18.52], [-7.57, 3.97, 18.99], [-5.05, 3.85, 18.99], [-8.79, 2.42, 19.9], [-6.27, 0.18, 19.9], [-9.41, 0.63, 20.81], [-6.89, 1.98, 20.82], [-6.92, 4.56, 21.65], [-9.46, 3.24, 21.66], [-6.23, 2.83, 22.54], [-8.85, 4.98, 22.56], [-5.0, 1.32, 23.48], [-7.52, 1.31, 23.37], [-0.04, 4.01, 24.05], [-7.58, 3.79, 23.97], [-8.93, 2.31, 24.7], [-6.39, 0.27, 24.72], [-8.16, 0.67, 25.69], [-5.77, 1.95, 25.72], [-6.66, 2.73, 44.54], [-8.48, 0.12, 44.03], [-1.02, 2.73, 44.06], [-4.69, 4.04, 44.11], [-4.69, 1.42, 44.11], [-8.52, 2.73, 44.14], [-0.79, 0.12, 43.98], [-5.97, 0.12, 43.95], [-3.44, 2.73, 43.93], [-2.1, 0.13, 42.71], [-7.7, 2.73, 42.4], [-3.53, 2.73, 41.38], [-6.0, 0.13, 41.36], [-9.81, 1.42, 41.37], [-9.81, 4.04, 41.37], [-3.45, 0.13, 41.42], [-6.11, 2.73, 41.31], [-1.04, 2.73, 41.32], [-8.49, 0.12, 41.37], [-7.27, 2.74, 39.91], [-2.26, 0.12, 40.02], [-8.59, 0.13, 38.64], [-1.04, 2.73, 38.64], [-4.81, 4.04, 38.64], [-4.82, 1.43, 38.64], [-8.59, 2.76, 38.64], [-1.04, 0.1, 38.64], [-6.11, 0.13, 38.64], [-3.52, 2.73, 38.64], [-2.29, 0.13, 37.28], [-7.33, 2.74, 37.28], [-3.56, 2.74, 35.93], [-6.07, 0.12, 35.93], [-9.85, 1.43, 35.93], [-9.85, 4.04, 35.93], [-3.55, 0.15, 35.93], [-6.07, 2.71, 35.93], [-1.07, 2.74, 35.93], [-8.55, 0.12, 35.93], [-7.33, 2.74, 34.57], [-2.3, 0.13, 34.57], [-8.59, 0.13, 33.22], [-1.04, 2.73, 33.22], [-4.81, 4.04, 33.22], [-4.82, 1.43, 33.22], [-8.59, 2.76, 33.22], [-1.04, 0.1, 33.22], [-6.11, 0.13, 33.22], [-3.52, 2.73, 33.22], [-2.06, 0.11, 31.66], [-7.26, 2.75, 31.95], [-3.53, 2.72, 30.55], [-5.97, 0.15, 30.54], [-9.82, 1.42, 30.55], [-9.82, 4.03, 30.54], [-3.3, 0.1, 30.28], [-6.01, 2.75, 30.6], [-1.04, 2.72, 30.54], [-8.52, 0.13, 30.61], [-7.4, 2.79, 29.36], [-2.35, 0.03, 28.65], [-8.56, 0.14, 27.92], [-1.11, 2.65, 27.84], [-4.77, 4.21, 27.58], [-4.65, 1.56, 27.72], [-8.54, 2.86, 27.9], [-1.07, 5.0, 27.25], [-5.95, 0.26, 28.16], [-3.53, 2.97, 27.04], [-6.96, 2.7, 26.91]], "relaxed_positions_A": [[-0.46, 4.41, 6.66], [-2.98, 3.42, 6.66], [-1.35, 2.94, 7.67], [-3.86, 4.88, 7.66], [-2.55, 1.2, 8.47], [-5.07, 1.41, 8.47], [-2.48, 3.92, 9.09], [-10.04, 3.9, 9.09], [-3.77, 2.38, 9.92], [-1.25, 0.23, 9.92], [-4.4, 0.66, 10.86], [-1.88, 1.95, 10.87], [-1.86, 4.57, 11.68], [-4.38, 3.25, 11.68], [-1.23, 2.79, 12.62], [-3.75, 5.03, 12.62], [-0.01, 1.24, 13.53], [-2.53, 1.36, 13.53], [-5.02, 3.97, 14.0], [-2.51, 3.85, 14.0], [-3.81, 2.42, 14.92], [-1.29, 0.18, 14.92], [-3.18, 0.64, 15.85], [-0.66, 1.96, 15.85], [-0.66, 4.57, 16.67], [-3.18, 3.25, 16.67], [-1.29, 2.79, 17.6], [-3.81, 5.03, 17.6], [-2.51, 1.24, 18.52], [-5.02, 1.36, 18.52], [-2.53, 3.97, 18.99], [-0.01, 3.85, 18.99], [-3.75, 2.42, 19.9], [-1.23, 0.18, 19.9], [-4.38, 0.66, 20.86], [-1.87, 1.95, 20.86], [-1.85, 4.57, 21.67], [-4.35, 3.29, 21.66], [-1.28, 2.8, 22.63], [-3.7, 5.06, 22.63], [-10.04, 1.27, 23.39], [-2.48, 1.34, 23.55], [-5.04, 4.03, 24.0], [-2.53, 3.82, 24.06], [-3.82, 2.4, 24.96], [-1.41, 0.19, 25.17], [-3.27, 0.62, 25.77], [-0.57, 1.98, 25.71], [-5.5, 4.41, 6.66], [-8.02, 3.42, 6.66], [-6.38, 2.94, 7.67], [-8.9, 4.88, 7.66], [-7.59, 1.2, 8.47], [-0.03, 1.41, 8.47], [-7.52, 3.92, 9.09], [-5.0, 3.9, 9.09], [-8.8, 2.38, 9.92], [-6.28, 0.23, 9.92], [-9.44, 0.66, 10.86], [-6.92, 1.95, 10.87], [-6.9, 4.57, 11.68], [-9.42, 3.25, 11.68], [-6.27, 2.79, 12.62], [-8.79, 5.03, 12.62], [-5.05, 1.24, 13.53], [-7.57, 1.36, 13.53], [-10.06, 3.97, 14.0], [-7.54, 3.85, 14.0], [-8.84, 2.42, 14.92], [-6.33, 0.18, 14.92], [-8.22, 0.64, 15.85], [-5.7, 1.96, 15.85], [-5.7, 4.57, 16.67], [-8.22, 3.25, 16.67], [-6.33, 2.79, 17.6], [-8.84, 5.03, 17.6], [-7.54, 1.24, 18.52], [-10.06, 1.36, 18.52], [-7.57, 3.97, 18.99], [-5.05, 3.85, 18.99], [-8.79, 2.42, 19.9], [-6.27, 0.18, 19.9], [-9.4, 0.63, 20.8], [-6.87, 1.98, 20.81], [-6.91, 4.56, 21.64], [-9.44, 3.24, 21.66], [-6.23, 2.82, 22.54], [-8.84, 4.98, 22.56], [-5.0, 1.31, 23.46], [-7.52, 1.31, 23.36], [-0.03, 4.01, 24.04], [-7.57, 3.8, 23.96], [-8.91, 2.31, 24.7], [-6.38, 0.27, 24.72], [-8.15, 0.66, 25.69], [-5.78, 1.97, 25.7], [-6.66, 2.71, 44.54], [-8.48, 0.1, 44.03], [-1.02, 2.71, 44.06], [-4.69, 4.03, 44.11], [-4.69, 1.4, 44.11], [-8.52, 2.71, 44.13], [-0.79, 0.11, 43.98], [-5.97, 0.11, 43.95], [-3.44, 2.71, 43.92], [-2.1, 0.11, 42.71], [-7.7, 2.72, 42.39], [-3.53, 2.71, 41.37], [-6.0, 0.11, 41.36], [-9.81, 1.41, 41.37], [-9.81, 4.02, 41.37], [-3.45, 0.11, 41.42], [-6.11, 2.71, 41.31], [-1.04, 2.71, 41.32], [-8.49, 0.11, 41.37], [-7.27, 2.73, 39.91], [-2.26, 0.1, 40.02], [-8.59, 0.12, 38.63], [-1.04, 2.71, 38.63], [-4.81, 4.02, 38.63], [-4.82, 1.41, 38.63], [-8.59, 2.74, 38.63], [-1.04, 0.08, 38.63], [-6.11, 0.11, 38.63], [-3.52, 2.71, 38.63], [-2.29, 0.11, 37.28], [-7.33, 2.72, 37.28], [-3.56, 2.72, 35.92], [-6.07, 0.11, 35.92], [-9.85, 1.41, 35.92], [-9.85, 4.02, 35.92], [-3.55, 0.14, 35.92], [-6.07, 2.69, 35.93], [-1.07, 2.72, 35.92], [-8.55, 0.1, 35.93], [-7.33, 2.72, 34.57], [-2.3, 0.11, 34.57], [-8.59, 0.12, 33.21], [-1.04, 2.71, 33.21], [-4.81, 4.02, 33.21], [-4.82, 1.41, 33.22], [-8.59, 2.74, 33.21], [-1.04, 0.08, 33.22], [-6.11, 0.11, 33.21], [-3.52, 2.71, 33.22], [-2.08, 0.09, 31.67], [-7.26, 2.74, 31.94], [-3.53, 2.7, 30.54], [-5.97, 0.13, 30.53], [-9.82, 1.41, 30.54], [-9.82, 4.02, 30.53], [-3.3, 0.08, 30.27], [-6.01, 2.74, 30.6], [-1.04, 2.71, 30.52], [-8.53, 0.11, 30.59], [-7.39, 2.76, 29.36], [-2.38, 0.0, 28.64], [-8.56, 0.12, 27.91], [-1.12, 2.63, 27.84], [-4.79, 4.2, 27.55], [-4.65, 1.54, 27.69], [-8.55, 2.84, 27.91], [-1.09, 5.0, 27.22], [-5.96, 0.25, 28.13], [-3.53, 2.96, 27.01], [-6.98, 2.66, 26.92]], "largest_force_eV_per_A": 0.012}, "notes_on_the_results": {"warnings": ["SrCu₂O₂'s bare levels, and so the dipole, are those of its partly filled plane, and may be far from a real surface's. So may the line-up, where the crystals hardly bond.", "Alone, the slab of HfO₂ has rearranged, moving an atom of O by 2.1 Å. Its bare levels are that slab's, and the work is measured against it.", "The method joins the film to the table's slab again only where under 0.5 J/m² of work is left, so this joined cell is the search's own, and may not be the lowest. A lower one would have a higher work, and could have another line-up and dipole.", "The comparison with measurements had each search's own bare slabs and joined cell, so it doesn't test a work that is found this way."]}, "run_times": ["structure search with the learned potential PET-MAD and D3 (166 atoms): 381 s on 16 vCPUs (AMD EPYC).", "r²SCAN+rVV10 potentials and edges of a bulk crystal in our DFT code, 2 runs (10 to 24 atoms): 8 to 12 s each on 16 vCPUs (Intel Xeon).", "HSE06 band edges of a bulk crystal in our DFT code (24 atoms): 25 s on 60 vCPUs (AMD EPYC).", "HSE06 band edges of a bulk crystal in our DFT code (10 atoms): 11 s on 16 vCPUs (AMD EPYC).", "r²SCAN+rVV10 relaxation of a slab in our DFT code, 3 runs (70 to 166 atoms): 66 to 661 s each on 16 vCPUs (AMD EPYC).", "r²SCAN+rVV10 single point of a slab in our DFT code, 3 runs (70 to 166 atoms): 37 to 237 s each on 16 vCPUs (AMD EPYC, Intel Xeon).", "r²SCAN+rVV10 single point of the table's slab in our DFT code (96 atoms): 58 s on 16 vCPUs (AMD EPYC).", "HSE06 band edges of HfO₂, at listed points and over the zone, in our DFT code (24 atoms): 34 s on 16 vCPUs (AMD EPYC).", "HSE06 band edges of SrCu₂O₂, at listed points and over the zone, in our DFT code (10 atoms): 11 s on 16 vCPUs (AMD EPYC)."]}